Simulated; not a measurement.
{"formula": "ScMg3Pd2", "space_group": "Fd-3m", "property": "plasma frequency and Fermi velocity", "method": {"name": "r²SCAN", "program": "The DFT code and BoltzTraP2 26.3.1", "known_error": "In our tests on 28 metals, its plasma frequencies missed the measured ones by 13% in the median and were mostly too high, most of all in the magnets Fe and FeSn, at 1.7 and 2.6 times the measured."}, "notes": ["BoltzTraP2 interpolated the bands from 752 irreducible k-points. The sums over the Fermi surface are at 300 K, without spin–orbit coupling. The plasma frequency is Drude's, unscreened. All electrons are taken to have one mean free path λ, which isn't calculated. Correlations that make electrons heavier are left out."], "caution": "The crystal's structure or ground state is in some doubt; see the notes after the results.", "structure": {"origin_choice": 2, "cell": {"a": 12.214}, "sites": [["Sc", "16c", 0, 0, 0], ["Mg", "48f", 0.436, 0.125, 0.125], ["Pd", "32e", 0.2162, 0.2162, 0.2162]], "relaxed_in": "r²SCAN", "starting_structure": "a guess, made by putting other elements into another crystal's structure, and relaxing or resizing it with learned potentials"}, "values": {"plasma_frequency_eV": 3.51, "rms_fermi_velocity_1e5_m_per_s": 3.71, "resistivity_times_mean_free_path_1e-16_ohm_m2": 17.4}, "ground_state": {"method": "r²SCAN", "program": "dft", "energy_above_hull_meV_per_atom": 0, "magnetic_order": "none"}, "notes_on_the_results": {"notes": ["On their own k-mesh, these sums have 0.65 states per eV and atom at the Fermi level.", "The remaining notes are on the crystal's structure and ground state.", "Learned potentials relaxed some other structures of this formula and put them higher, and DFT didn't calculate them, so one may still be lower."]}, "run_times": {"this_property": ["r²SCAN single point with band energies, 12 runs (24 atoms, 5×5×5 k-mesh): from 8 s (bands at 16 k-points) to 56 s (bands at 376 k-points) on 16 vCPUs, summing to 6.5 min.", "BoltzTraP2, band interpolation and Boltzmann transport, 6 runs (24 atoms, 8 bands): from 3 s (16 irreducible k-points) to 17 s (752 irreducible k-points) on 4 vCPUs (AMD EPYC), summing to 40 s.", "Together these used 1.8 vCPU-hours."]}}